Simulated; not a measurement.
{"series": "Core-level shifts of the host's atoms around a guest on a site of Al in rhombohedral LaAlO₃", "what_changes": "the guest and the charge, and with them at times the shape or the kind of site", "about": "These values are gathered from the members' own records, and the series may have further members that aren't given here. A pair of members is compared in the methods that have both. The methods disagree on it if two put it in opposite orders, each by more than any stated margin, and it's otherwise too close to tell if one is within that margin. Signs are counted likewise. A percentage is null where the mean size is within the margin. Agreement between methods doesn't show that they're right.", "quantities": [{"quantity": "the O 1s shift of any O that is bonded to H, or else of the defect's own O, or else of the one whose bonds it changes most, or if our count of bonds finds none, of the one within 5.5 Å that has the largest initial-state shift, against its own site in the perfect crystal (or, if it's on none, the mean of the sites), in eV", "methods_and_checks": ["Each is a ΔSCF shift in VASP, with a whole core hole, on r²SCAN's structure in a cell of 160 sites, and is positive for a higher binding energy. A small v is a vacancy. This method missed its lab check: r²SCAN's shifts of hosts' atoms were a mean 56% off those measured for the same bonds at surfaces, at interfaces and in films, mostly too large at charged defects and too small at neutral ones, and its shifts of guests were 89% off. That of Si–H in silicon had the wrong sign, and no metal's line was checked."], "members": [{"member": "Bi_Al(+2)", "note": "The O is on or near a site of its own, 2.0 Å from the nearest part of the defect, and has 1 Al at 1.89 Å, 1 Bi at 2.03 Å and 4 La at 2.51 to 3.11 Å.", "r²SCAN": 1.0, "HSE06": 1.07, "PBEsol": 0.91}, {"member": "Bi_Al(0)", "note": "The O is on or near a site of its own, 2.2 Å from the nearest part of the defect, and has 1 Al at 1.78 Å, 1 Bi at 2.20 Å and 4 La at 2.40 to 3.26 Å.", "r²SCAN": -0.57, "HSE06": -0.57, "PBEsol": -0.53}, {"member": "Co_Al(0)", "note": "The O is on or near a site of its own, 1.9 Å from the nearest part of the defect, and has 1 Al at 1.92 Å, 1 Co at 1.92 Å and 4 La at 2.48 to 2.87 Å.", "r²SCAN": -0.04, "HSE06": 0.0, "PBEsol": -0.02}, {"member": "Cu_Al(-2)", "note": "The O is on or near a site of its own, 2.1 Å from the nearest part of the defect, and has 1 Al at 1.80 Å, 1 Cu at 2.08 Å and 4 La at 2.40 to 2.88 Å.", "r²SCAN": -0.84, "HSE06": -0.89, "PBEsol": -0.77}, {"member": "Ge_Al(+1)", "note": "The O is on or near a site of its own, 1.9 Å from the nearest part of the defect, and has 1 Ge at 1.89 Å, 1 Al at 1.94 Å and 4 La at 2.55 to 2.90 Å.", "r²SCAN": 0.52, "HSE06": 0.53, "PBEsol": 0.48}, {"member": "Hf_Al(+1)", "note": "The O is on or near a site of its own, 2.0 Å from the nearest part of the defect, and has 1 Al at 1.85 Å, 1 Hf at 2.02 Å and 4 La at 2.53 to 3.01 Å.", "r²SCAN": 0.42, "HSE06": 0.46, "PBEsol": 0.38}, {"member": "Mg_Al(-1)", "note": "The O is on or near a site of its own, 2.0 Å from the nearest part of the defect, and has 1 Al at 1.84 Å, 1 Mg at 2.00 Å and 4 La at 2.46 to 2.88 Å.", "r²SCAN": -0.51, "HSE06": -0.52, "PBEsol": -0.49}, {"member": "Ni_Al(+1)", "note": "The O is on or near a site of its own, 1.9 Å from the nearest part of the defect, and has 1 Ni at 1.88 Å, 1 Al at 1.98 Å and 4 La at 2.50 to 2.90 Å. With the hole the far atoms feel only part of the charge that they do of a hole in the perfect crystal (70% in r²SCAN and 68% in PBEsol). So some charge may have fallen towards that hole, or another final state may lie close by, and this shift is less sure.", "r²SCAN": 0.18, "HSE06": 0.28, "PBEsol": 0.15}, {"member": "Sb_Al(+2)", "note": "The O is on or near a site of its own, 1.9 Å from the nearest part of the defect, and has 1 Al at 1.93 Å, 1 Sb at 1.95 Å and 4 La at 2.54 to 3.04 Å.", "r²SCAN": 1.18, "HSE06": 1.21, "PBEsol": 1.09}, {"member": "Sb_Al(0)", "note": "The O is on or near a site of its own, 2.2 Å from the nearest part of the defect, and has 1 Al at 1.80 Å, 1 Sb at 2.18 Å and 4 La at 2.37 to 3.22 Å.", "r²SCAN": -0.72, "HSE06": -0.75, "PBEsol": -0.66}, {"member": "Sc_Al(0)", "note": "The O is on or near a site of its own, 2.0 Å from the nearest part of the defect, and has 1 Al at 1.84 Å, 1 Sc at 2.03 Å and 4 La at 2.49 to 2.97 Å.", "r²SCAN": -0.14, "HSE06": -0.11, "PBEsol": -0.14}, {"member": "Si_Al(+1)", "note": "The O is on or near a site of its own, 1.8 Å from the nearest part of the defect, and has 1 Si at 1.81 Å, 1 Al at 2.00 Å and 4 La at 2.54 to 2.86 Å.", "r²SCAN": 0.48, "HSE06": 0.48, "PBEsol": 0.46}, {"member": "Sn_Al(+1)", "note": "The O is on or near a site of its own, 2.0 Å from the nearest part of the defect, and has 1 Al at 1.87 Å, 1 Sn at 2.00 Å and 4 La at 2.51 to 3.02 Å.", "r²SCAN": 0.56, "HSE06": 0.58, "PBEsol": 0.51}, {"member": "Sn_Al(-1)", "note": "The O is on or near a site of its own, 2.2 Å from the nearest part of the defect, and has 1 Al at 1.80 Å, 1 Sn at 2.18 Å and 3 La at 2.28 to 3.23 Å.", "r²SCAN": -1.06, "HSE06": -1.14, "PBEsol": -1.0}, {"member": "Ti_Al(+1)", "note": "The O is on or near a site of its own, 1.9 Å from the nearest part of the defect, and has 1 Al at 1.91 Å, 1 Ti at 1.94 Å and 4 La at 2.53 to 2.94 Å.", "r²SCAN": 0.31, "HSE06": 0.37, "PBEsol": 0.28}, {"member": "V_Al(+2)", "note": "The O is on or near a site of its own, 1.9 Å from the nearest part of the defect, and has 1 V at 1.87 Å, 1 Al at 1.98 Å and 4 La at 2.56 to 2.94 Å.", "r²SCAN": 0.62, "HSE06": 0.72, "PBEsol": 0.55}, {"member": "Zn_Al(-1)", "note": "The O is on or near a site of its own, 2.0 Å from the nearest part of the defect, and has 1 Al at 1.83 Å, 1 Zn at 2.03 Å and 4 La at 2.44 to 2.90 Å.", "r²SCAN": -0.48, "HSE06": -0.48, "PBEsol": -0.45}], "agreement": {"margin": 0.1, "all methods": {"on_each_member's_sign": {"agree": 16, "disagree": 0, "too_close_to_tell": 1}, "on_each_pair's_order": {"agree": 122, "disagree": 0, "too_close_to_tell": 14}}, "HSE06 against r²SCAN": {"on_each_member's_sign": {"agree": 16, "disagree": 0, "too_close_to_tell": 1}, "on_each_pair's_order": {"agree": 123, "disagree": 0, "too_close_to_tell": 13}, "mean_difference": 0.0194, "mean_absolute_difference_as_percent_of_the_mean_size": 7.0, "mean_absolute_difference_in_changes_between_members_as_percent_of_their_mean_size": 7.2}, "PBEsol against r²SCAN": {"on_each_member's_sign": {"agree": 16, "disagree": 0, "too_close_to_tell": 1}, "on_each_pair's_order": {"agree": 123, "disagree": 0, "too_close_to_tell": 13}, "mean_difference": -0.00941, "mean_absolute_difference_as_percent_of_the_mean_size": 7.9, "mean_absolute_difference_in_changes_between_members_as_percent_of_their_mean_size": 7.8}}}, {"quantity": "the Al 2p shift of the defect's own Al, or else of the one whose bonds it changes most, or if our count of bonds finds none, of the one within 5.5 Å that has the largest initial-state shift, against its own site in the perfect crystal (or, if it's on none, the mean of the sites), in eV", "methods_and_checks": ["Each is a ΔSCF shift in VASP, with a whole core hole, on r²SCAN's structure in a cell of 160 sites, and is positive for a higher binding energy. A small v is a vacancy. This method missed its lab check: r²SCAN's shifts of hosts' atoms were a mean 56% off those measured for the same bonds at surfaces, at interfaces and in films, mostly too large at charged defects and too small at neutral ones, and its shifts of guests were 89% off. That of Si–H in silicon had the wrong sign, and no metal's line was checked. In our tests on a few gas molecules, the frozen core of this PAW file for Al put two Al 2p shifts a mean 0.15 eV (12%) off all-electron ΔSCF's in PySCF."], "members": [{"member": "Bi_Al(+2)", "note": "The Al is on or near a site of its own, 3.9 Å from the nearest part of the defect, and has 6 O at 1.86 to 1.91 Å. It was chosen for its initial-state shift.", "r²SCAN": 0.23, "HSE06": 0.24, "PBEsol": 0.23}, {"member": "Bi_Al(0)", "note": "The Al is on or near a site of its own, 3.8 Å from the nearest part of the defect, and has 6 O at 1.78 to 1.95 Å. It was chosen for its initial-state shift.", "r²SCAN": -0.31, "HSE06": -0.32, "PBEsol": -0.29}, {"member": "Co_Al(0)", "note": "The Al is on or near a site of its own, 3.8 Å from the nearest part of the defect, and has 6 O at 1.89 to 1.91 Å. It was chosen for its initial-state shift.", "r²SCAN": 0.03, "HSE06": 0.03, "PBEsol": 0.03}, {"member": "Cu_Al(+2)", "note": "The Al is on or near a site of its own, 3.9 Å from the nearest part of the defect, and has 6 O at 1.86 to 1.99 Å. It was chosen for its initial-state shift. In the search for starts, another spin was too close to this closed shell to tell which is lower. With the hole the lowest empty level lies only 0.17 eV in PBEsol above the highest filled one, at this k-point, and the far atoms feel only part of the charge that they do of a hole in the perfect crystal (59% in r²SCAN, 60% in HSE06 and 59% in PBEsol). So some charge may have fallen towards that hole, or another final state may lie close by, and this shift is less sure.", "r²SCAN": 0.21, "HSE06": 0.29, "PBEsol": 0.19}, {"member": "Cu_Al(-2)", "note": "The Al is on or near a site of its own, 3.9 Å from the nearest part of the defect, and has 6 O at 1.80 to 1.93 Å. It was chosen for its initial-state shift.", "r²SCAN": -0.49, "HSE06": -0.51, "PBEsol": -0.47}, {"member": "Ge_Al(+1)", "note": "The Al is on or near a site of its own, 3.8 Å from the nearest part of the defect, and has 6 O at 1.89 to 1.94 Å. It was chosen for its initial-state shift.", "r²SCAN": 0.19, "HSE06": 0.19, "PBEsol": 0.18}, {"member": "Hf_Al(+1)", "note": "The Al is on or near a site of its own, 5.4 Å from the nearest part of the defect, and has 6 O at 1.90 to 1.91 Å. It was chosen for its initial-state shift.", "r²SCAN": 0.09, "HSE06": 0.09, "PBEsol": 0.09}, {"member": "Mg_Al(-1)", "note": "The Al is on or near a site of its own, 3.8 Å from the nearest part of the defect, and has 6 O at 1.84 to 1.92 Å. It was chosen for its initial-state shift.", "r²SCAN": -0.26, "HSE06": -0.26, "PBEsol": -0.25}, {"member": "Ni_Al(+1)", "note": "The Al is on or near a site of its own, 3.8 Å from the nearest part of the defect, and has 6 O at 1.87 to 1.98 Å. It was chosen for its initial-state shift.", "r²SCAN": 0.17, "HSE06": 0.19, "PBEsol": 0.17}, {"member": "Sb_Al(+2)", "note": "The Al is on or near a site of its own, 3.8 Å from the nearest part of the defect, and has 6 O at 1.87 to 1.93 Å. It was chosen for its initial-state shift.", "r²SCAN": 0.31, "HSE06": 0.31, "PBEsol": 0.3}, {"member": "Sc_Al(0)", "note": "The Al is on or near a site of its own, 3.8 Å from the nearest part of the defect, and has 6 O at 1.84 to 1.92 Å. It was chosen for its initial-state shift.", "r²SCAN": -0.15, "HSE06": -0.15, "PBEsol": -0.14}, {"member": "Si_Al(+1)", "note": "The Al is on or near a site of its own, 3.8 Å from the nearest part of the defect, and has 6 O at 1.89 to 2.00 Å. It was chosen for its initial-state shift.", "r²SCAN": 0.26, "HSE06": 0.26, "PBEsol": 0.25}, {"member": "Sn_Al(+1)", "note": "The Al is on or near a site of its own, 5.4 Å from the nearest part of the defect, and has 6 O at 1.90 to 1.91 Å. It was chosen for its initial-state shift.", "r²SCAN": 0.1, "HSE06": 0.1, "PBEsol": 0.09}, {"member": "Sn_Al(-1)", "note": "The Al is on or near a site of its own, 3.7 Å from the nearest part of the defect, and has 6 O at 1.79 to 1.94 Å. It was chosen for its initial-state shift.", "r²SCAN": -0.4, "HSE06": -0.43, "PBEsol": -0.37}, {"member": "Ti_Al(+1)", "note": "The Al is on or near a site of its own, 3.8 Å from the nearest part of the defect, and has 6 O at 1.88 to 1.91 Å. It was chosen for its initial-state shift.", "r²SCAN": 0.09, "HSE06": 0.1, "PBEsol": 0.09}, {"member": "V_Al(+2)", "note": "The Al is on or near a site of its own, 3.8 Å from the nearest part of the defect, and has 6 O at 1.87 to 1.98 Å. It was chosen for its initial-state shift.", "r²SCAN": 0.27, "HSE06": 0.29, "PBEsol": 0.25}, {"member": "Zn_Al(-1)", "note": "The Al is on or near a site of its own, 3.8 Å from the nearest part of the defect, and has 6 O at 1.83 to 1.92 Å. It was chosen for its initial-state shift.", "r²SCAN": -0.28, "HSE06": -0.28, "PBEsol": -0.27}], "agreement": {"margin": 0.1, "all methods": {"on_each_member's_sign": {"agree": 13, "disagree": 0, "too_close_to_tell": 4}, "on_each_pair's_order": {"agree": 96, "disagree": 0, "too_close_to_tell": 40}}, "HSE06 against r²SCAN": {"on_each_member's_sign": {"agree": 13, "disagree": 0, "too_close_to_tell": 4}, "on_each_pair's_order": {"agree": 100, "disagree": 0, "too_close_to_tell": 36}, "mean_difference": 0.00471, "mean_absolute_difference_as_percent_of_the_mean_size": 5.2, "mean_absolute_difference_in_changes_between_members_as_percent_of_their_mean_size": 7.1}, "PBEsol against r²SCAN": {"on_each_member's_sign": {"agree": 13, "disagree": 0, "too_close_to_tell": 4}, "on_each_pair's_order": {"agree": 96, "disagree": 0, "too_close_to_tell": 40}, "mean_difference": 0.00118, "mean_absolute_difference_as_percent_of_the_mean_size": 4.7, "mean_absolute_difference_in_changes_between_members_as_percent_of_their_mean_size": 5.4}}}]}